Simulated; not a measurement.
{"material": "P-42₁m AgYTe₂(101) on I4₁/a BaMoO₄(101)", "family": "junctions of semiconductors and insulators", "design": {"substrate": "BaMoO4", "film": "AgYTe2", "fit": 1}, "method": "One abrupt interface between two stoichiometric slabs in vacuum, at 0 K, with the film strained to the substrate. Indices are on the axes of each space group's standard setting. Each crystal was relaxed beforehand in r²SCAN+rVV10 in VASP. The learned potential PET-MAD ranked its faces and endings, and with D3 chose the arrangement, and but for magnetic metals and some other magnets set the film's thinning and inner displacements and each slab's far face, which DFT holds as they are. r²SCAN+rVV10 in our DFT code (PAW, 480 eV, dipole correction) relaxed up to 6 Å on each side of the interface, and the same atoms of each slab alone, for up to three pairs of endings. The values are those of the pair with the highest work of separation less the cost of its two cuts, which is the potential's less what the bare slabs gain in DFT. Band edges are those of the unstrained bulk crystals in HSE06, plus any spin–orbit shift from r²SCAN in VASP, lined up by the atoms' potentials in each slab's middle, and followed to the interface along any field there.", "check_against_measurements": {"summary": "The valence offsets were compared with published measurements on 103 pairs, whatever face was measured, and the conduction offsets on 40, many of them derived from measured gaps. They were 0.91 and 0.93 eV off (root mean square). Half of the valence offsets were within 0.38 eV, but 19 missed by over 1 eV, and the worst by 3.9 eV. Sorted afterwards, those with a face that is said to be made neutral by a partly filled plane, or with a warning of a field, did no better than predicting no change, and those with a gap of over 6 eV were about 1.2 eV off. The work and the dipole are unchecked. About a fifth of the library was added after this comparison: most of its magnets, ordered alloys and semimetals, every crystal of over 24 atoms, and those with Pr, Nd or a noble gas.", "properties": {"valence offset": {"bar": "missed, with a mean error in a change of 0.92 eV, against a bar of 0.35 and 1.76 for predicting no change", "least_change_taken_as_resolved": "0.95 eV"}, "conduction offset": {"bar": "missed, with a mean error in a change of 0.70 eV, against a bar of 0.35 and 1.42 for predicting no change", "least_change_taken_as_resolved": "0.95 eV"}}}, "known_limit": "Our DFT code often warns that a k-mesh, which is shifted off Γ, lacks the crystal's symmetry. For 107 bulk crystals with that warning, the HSE06 gaps were within 0.1 eV of VASP's. Its effect on the slabs is untested.", "warnings": ["Nothing tests how far the two crystals would react in time, or whether this interface could be grown. Other faces, endings or oxygen contents can give very different values."], "caution": "Some of these results are doubtful; see the notes after them.", "substrate": {"formula": "BaMoO4", "space_group": "I4_1/a", "lattice_lengths_A": [5.588, 5.588, 12.626], "face": "(101)", "cells_in_the_ending": 1, "outer_planes_before_relaxing": "BaO, O at 0.5 Å, O at 1.0 Å, MoO at 1.4 Å", "on_the_relaxed_bare_face": "each element's outermost atom lies at a depth of 0.0 Å for O, 0.1 Å for Ba and 1.1 Å for Mo", "hse06_gap_eV": 5.52, "r2scan_rvv10_gap_without_spin_orbit_coupling_eV": 4.45, "spin_orbit_coupling_included": true, "bare_ionisation_energy_eV": 6.67, "bare_electron_affinity_eV": 1.14}, "film": {"formula": "AgYTe2", "space_group": "P-42_1m", "lattice_lengths_A": [7.124, 7.124, 4.634], "face": "(101)", "cells_in_the_ending": 1, "outer_planes_before_relaxing": "Te₂, Ag at 0.3 Å, Y at 1.1 Å, Y at 1.5 Å", "on_the_relaxed_bare_face": "each element's outermost atom lies at a depth of 0.0 Å for Te, 0.9 Å for Ag and 1.3 Å for Y", "note": "The lattice lengths are the unstrained crystal's, and the bare levels the strained film's.", "hse06_gap_eV": 1.44, "r2scan_rvv10_gap_without_spin_orbit_coupling_eV": 1.08, "spin_orbit_coupling_included": true, "bare_ionisation_energy_eV": 5.48, "bare_electron_affinity_eV": 4.05}, "fit": "2 cells of AgYTe₂(101) on 3 of BaMoO₄(101), with [11-1] along [1-3-1], in 115.7 Å² and 240 atoms; the film is strained by −1.4% and −3.1% in the plane and +2.2% along its normal", "values": {"valence_offset_eV": 2.69, "conduction_offset_eV": -1.4, "work_of_separation_J_per_m2": 0.38, "shortest_distance_across_A": 2.15, "interface_dipole_eV": 1.51, "alignment": "straddling (type I), with the lower conduction edge in AgYTe₂ and the higher valence edge in AgYTe₂"}, "standard_errors": {}, "definitions": {"valence_offset_eV": "The film's valence edge less the substrate's.", "conduction_offset_eV": "The film's conduction edge less the substrate's.", "work_of_separation_J_per_m2": "The energy to part the interface into two relaxed slabs, with the film still strained.", "shortest_distance_across_A": "The shortest distance between an atom of the substrate and one of the film.", "interface_dipole_eV": "How far joining raises the film's levels against the substrate's, from where a common vacuum level puts them."}, "search": ["the learned potential PET-MAD, with D3's dispersion, relaxed 32 placings, and has a work of separation of 0.38 J/m² for this one", "BaMoO₄ ends, before relaxing and in one cell of its face, in BaO, O at 0.5 Å, O at 1.0 Å, MoO at 1.4 Å", "AgYTe₂ ends, before relaxing and in one cell of its face, in Te₂, Ag at 0.3 Å, Y at 1.1 Å, Y at 1.5 Å"], "other_endings": [], "bonding": "shortest distance across 2.15 Å (Y–O, the film's atom first); contacts within 1.17 times their covalent radii and 0.7 Å of both atoms' shortest: Y–O 0.9 per nm² at 2.15 Å, Te–Ba 3.5 per nm² at 3.36–3.85 Å", "structure": {"cell_A": [[8.382, 6.904, 0.0], [-8.382, 6.904, 0.0], [0.0, 0.0, 57.6]], "symbols": "Ba O O O Mo O O Mo O O O Ba Ba O O O Mo O O Mo O O O Ba Ba O O O Mo O O Mo O O O Ba Ba O O O Mo O O Mo O O O Ba Ba O O O Mo O O Mo O O O Ba Ba O O O Mo O O Mo O O O Ba Ba O O O Mo O O Mo O O O Ba Ba O O O Mo O O Mo O O O Ba Ba O O O Mo O O Mo O O O Ba Ba O O O Mo O O Mo O O O Ba Ba O O O Mo O O Mo O O O Ba Ba O O O Mo O O Mo O O O Ba Te Te Ag Y Y Ag Te Te Te Te Ag Y Y Ag Te Te Te Te Ag Y Y Ag Te Te Te Te Ag Y Y Ag Te Te Te Te Ag Y Y Ag Te Te Te Te Ag Y Y Ag Te Te Te Te Ag Y Y Ag Te Te Te Te Ag Y Y Ag Te Te Te Te Ag Y Y Ag Te Te Te Te Ag Y Y Ag Te Te Te Te Ag Y Y Ag Te Te Te Te Ag Y Y Ag Te Te", "substrate_atoms": 144, "positions_from_the_learned_potential_A": [[0.08, 8.84, 6.81], [-3.85, 6.78, 6.68], [0.6, 11.35, 6.98], [3.41, 10.13, 7.55], [0.05, 12.84, 7.76], [-1.33, 7.01, 8.02], [1.45, 8.73, 9.01], [2.79, 9.88, 9.17], [-3.49, 5.57, 9.33], [2.14, 11.34, 9.95], [-1.47, 9.27, 10.18], [0.01, 6.99, 10.45], [0.0, 11.04, 11.72], [1.5, 8.78, 11.96], [-7.69, 6.72, 12.21], [-4.9, 5.65, 12.69], [2.79, 8.15, 13.0], [-1.5, 9.34, 13.23], [1.5, 10.98, 14.04], [-5.59, 5.27, 14.27], [2.1, 7.77, 14.59], [-6.28, 6.7, 15.06], [-4.29, 4.64, 15.31], [0.0, 9.28, 15.55], [0.0, 13.3, 16.83], [1.5, 11.04, 17.07], [3.49, 8.98, 17.32], [0.69, 7.91, 17.8], [2.79, 10.41, 18.11], [-4.29, 4.7, 18.34], [-6.89, 6.34, 19.15], [0.0, 7.53, 19.38], [2.1, 10.03, 19.7], [-0.69, 8.96, 20.17], [-4.29, 6.9, 20.42], [0.0, 11.55, 20.66], [2.79, 8.73, 21.93], [-6.87, 6.47, 22.21], [-4.9, 4.39, 22.48], [0.67, 10.17, 23.04], [-5.62, 5.79, 23.29], [1.38, 6.9, 23.3], [-1.31, 8.54, 24.36], [0.07, 9.66, 24.65], [-6.4, 5.45, 24.81], [-0.55, 11.0, 25.59], [1.31, 8.82, 25.55], [-2.62, 6.66, 25.59], [-5.51, 8.84, 6.81], [7.33, 6.78, 6.68], [3.39, 4.45, 6.98], [-2.18, 10.13, 7.55], [2.85, 5.93, 7.76], [-6.92, 7.01, 8.02], [-4.14, 8.73, 9.01], [-2.79, 9.88, 9.17], [-0.69, 12.48, 9.33], [4.93, 4.43, 9.95], [1.33, 2.36, 10.18], [-5.58, 6.99, 10.45], [2.79, 4.14, 11.72], [-4.09, 8.78, 11.96], [3.49, 6.72, 12.21], [6.28, 5.65, 12.69], [-2.79, 8.15, 13.0], [1.3, 2.44, 13.23], [4.29, 4.08, 14.04], [5.59, 5.27, 14.27], [-3.49, 7.77, 14.59], [4.9, 6.7, 15.06], [-1.5, 11.54, 15.31], [2.79, 2.38, 15.55], [2.79, 6.4, 16.83], [4.29, 4.14, 17.07], [-2.1, 8.98, 17.32], [-4.9, 7.91, 17.8], [-2.79, 10.41, 18.11], [-1.5, 11.6, 18.34], [4.29, 6.34, 19.15], [-5.59, 7.53, 19.38], [-3.49, 10.03, 19.7], [2.1, 2.06, 20.17], [6.89, 6.9, 20.42], [2.79, 4.64, 20.66], [-2.83, 8.61, 22.02], [4.15, 6.35, 22.28], [-2.26, 11.18, 22.31], [-4.61, 9.92, 24.02], [5.6, 5.76, 23.12], [-4.34, 7.0, 23.61], [1.44, 1.72, 24.9], [2.87, 2.58, 25.44], [5.21, 5.54, 24.81], [2.4, 4.05, 26.29], [-4.56, 8.52, 26.74], [7.99, 6.68, 25.6], [5.67, 8.84, 6.81], [1.74, 6.78, 6.68], [-2.2, 4.45, 6.98], [0.62, 3.23, 7.55], [-2.74, 5.93, 7.76], [4.26, 7.01, 8.02], [-1.35, 1.82, 9.01], [0.0, 2.98, 9.17], [2.1, 5.57, 9.33], [-0.66, 4.43, 9.95], [4.12, 9.27, 10.18], [5.59, 6.99, 10.45], [-2.79, 4.14, 11.72], [-1.3, 1.88, 11.96], [-2.1, 6.72, 12.21], [0.69, 5.65, 12.69], [0.0, 1.25, 13.0], [4.09, 9.34, 13.23], [-1.3, 4.08, 14.04], [0.0, 5.27, 14.27], [-0.69, 0.87, 14.59], [-0.69, 6.7, 15.06], [1.3, 4.64, 15.31], [-2.79, 2.38, 15.55], [-2.79, 6.4, 16.83], [-1.3, 4.14, 17.07], [0.69, 2.08, 17.32], [6.28, 7.91, 17.8], [0.0, 3.51, 18.11], [1.3, 4.7, 18.34], [-1.3, 6.34, 19.15], [5.59, 7.53, 19.38], [-0.69, 3.13, 19.7], [4.9, 8.96, 20.17], [1.3, 6.9, 20.42], [-2.79, 4.64, 20.66], [0.04, 1.79, 21.95], [-1.36, 6.32, 22.29], [0.77, 4.3, 22.38], [-2.07, 3.18, 22.9], [0.06, 5.73, 23.17], [6.98, 6.87, 23.18], [4.19, 8.57, 24.24], [-2.84, 2.82, 24.48], [-0.38, 5.38, 24.83], [-3.44, 4.3, 25.21], [-1.69, 2.05, 25.54], [2.86, 6.64, 25.47], [-2.29, 3.38, 50.92], [1.8, 2.41, 50.78], [4.25, 8.34, 50.04], [-4.81, 4.47, 49.62], [-0.7, 1.41, 49.32], [-1.25, 4.55, 48.57], [-7.22, 6.02, 48.5], [5.26, 6.62, 48.21], [3.56, 10.09, 46.89], [-0.85, 2.54, 46.57], [-6.76, 8.02, 46.53], [1.13, 4.59, 45.79], [5.06, 8.03, 45.38], [-3.83, 4.58, 44.61], [7.05, 5.98, 44.52], [-5.76, 6.65, 44.23], [1.07, 3.2, 42.97], [5.03, 9.43, 42.68], [-0.86, 1.13, 42.59], [-1.36, 4.59, 41.82], [-5.82, 8.03, 41.41], [2.06, 4.58, 40.64], [4.56, 5.98, 40.55], [0.13, 13.56, 40.26], [-1.43, 3.2, 39.0], [2.54, 2.52, 38.7], [5.03, 8.04, 38.62], [-3.85, 4.59, 37.84], [0.07, 1.13, 37.44], [-0.43, 4.58, 36.67], [-6.32, 5.98, 36.58], [6.02, 6.65, 36.29], [4.46, 10.1, 35.03], [0.05, 2.52, 34.73], [-5.84, 8.04, 34.65], [2.04, 4.59, 33.87], [5.96, 8.1, 33.48], [-3.02, 4.63, 32.72], [-0.47, 12.9, 32.76], [3.55, 6.64, 32.4], [1.99, 3.19, 30.93], [-2.53, 2.58, 30.77], [-0.1, 1.25, 30.93], [-0.48, 4.73, 30.06], [3.4, 7.89, 29.73], [-5.54, 5.14, 29.53], [5.26, 5.95, 28.44], [-7.42, 6.92, 28.66], [-2.29, 10.29, 50.92], [1.8, 9.31, 50.78], [-4.13, 8.34, 50.04], [3.57, 4.47, 49.62], [-0.7, 8.31, 49.32], [-1.25, 11.46, 48.57], [1.16, 6.02, 48.5], [-3.12, 6.62, 48.21], [3.56, 3.19, 46.89], [-0.85, 9.44, 46.57], [1.63, 8.02, 46.53], [1.13, 11.49, 45.79], [-3.33, 8.03, 45.38], [4.55, 4.58, 44.61], [-1.33, 5.98, 44.52], [2.62, 6.65, 44.23], [1.07, 10.1, 42.97], [-3.35, 9.43, 42.68], [-0.86, 8.04, 42.59], [-1.36, 11.49, 41.82], [2.56, 8.03, 41.41], [2.06, 11.48, 40.64], [-3.82, 5.98, 40.55], [0.13, 6.65, 40.26], [-1.43, 10.1, 39.0], [2.54, 9.43, 38.7], [-3.35, 8.04, 38.62], [4.53, 4.59, 37.84], [0.07, 8.03, 37.44], [-0.43, 11.48, 36.67], [2.07, 5.98, 36.58], [-2.36, 6.65, 36.29], [-3.92, 10.1, 35.03], [0.05, 9.43, 34.73], [2.54, 8.04, 34.65], [2.04, 11.49, 33.87], [-2.48, 8.04, 33.45], [5.45, 4.54, 32.72], [-0.47, 5.96, 32.75], [-4.91, 6.71, 32.32], [1.76, 10.08, 31.07], [-2.5, 9.48, 30.72], [-0.11, 7.99, 30.79], [-0.68, 11.77, 30.02], [-4.72, 8.26, 28.86], [2.73, 4.78, 28.76], [-3.02, 5.84, 28.86], [0.85, 6.87, 28.4]], "relaxed_positions_A": [[0.08, 8.84, 6.81], [-3.85, 6.78, 6.68], [0.6, 11.35, 6.98], [3.41, 10.13, 7.55], [0.05, 12.84, 7.76], [-1.33, 7.01, 8.02], [1.45, 8.73, 9.01], [2.79, 9.88, 9.17], [-3.49, 5.57, 9.33], [2.14, 11.34, 9.95], [-1.47, 9.27, 10.18], [0.01, 6.99, 10.45], [0.0, 11.04, 11.72], [1.5, 8.78, 11.96], [-7.69, 6.72, 12.21], [-4.9, 5.65, 12.69], [2.79, 8.15, 13.0], [-1.5, 9.34, 13.23], [1.5, 10.98, 14.04], [-5.59, 5.27, 14.27], [2.1, 7.77, 14.59], [-6.28, 6.7, 15.06], [-4.29, 4.64, 15.31], [0.0, 9.28, 15.55], [0.0, 13.3, 16.83], [1.5, 11.04, 17.07], [3.49, 8.98, 17.32], [0.69, 7.91, 17.8], [2.79, 10.41, 18.11], [-4.29, 4.7, 18.34], [-6.89, 6.34, 19.15], [0.0, 7.53, 19.38], [2.1, 10.03, 19.7], [-0.69, 8.96, 20.17], [-4.29, 6.9, 20.42], [0.0, 11.55, 20.66], [2.78, 8.72, 21.95], [-6.87, 6.45, 22.21], [-4.9, 4.36, 22.46], [0.66, 10.15, 22.96], [-5.61, 5.77, 23.27], [1.35, 6.92, 23.32], [-1.28, 8.48, 24.3], [0.07, 9.63, 24.56], [-6.38, 5.4, 24.79], [-0.58, 10.96, 25.5], [1.35, 8.86, 25.47], [-2.63, 6.67, 25.58], [-5.51, 8.84, 6.81], [7.33, 6.78, 6.68], [3.39, 4.45, 6.98], [-2.18, 10.13, 7.55], [2.85, 5.93, 7.76], [-6.92, 7.01, 8.02], [-4.14, 8.73, 9.01], [-2.79, 9.88, 9.17], [-0.69, 12.48, 9.33], [4.93, 4.43, 9.95], [1.33, 2.36, 10.18], [-5.58, 6.99, 10.45], [2.79, 4.14, 11.72], [-4.09, 8.78, 11.96], [3.49, 6.72, 12.21], [6.28, 5.65, 12.69], [-2.79, 8.15, 13.0], [1.3, 2.44, 13.23], [4.29, 4.08, 14.04], [5.59, 5.27, 14.27], [-3.49, 7.77, 14.59], [4.9, 6.7, 15.06], [-1.5, 11.54, 15.31], [2.79, 2.38, 15.55], [2.79, 6.4, 16.83], [4.29, 4.14, 17.07], [-2.1, 8.98, 17.32], [-4.9, 7.91, 17.8], [-2.79, 10.41, 18.11], [-1.5, 11.6, 18.34], [4.29, 6.34, 19.15], [-5.59, 7.53, 19.38], [-3.49, 10.03, 19.7], [2.1, 2.06, 20.17], [6.89, 6.9, 20.42], [2.79, 4.64, 20.66], [-2.8, 8.61, 22.01], [4.12, 6.35, 22.26], [-2.25, 11.2, 22.29], [-4.57, 9.84, 23.88], [5.58, 5.77, 23.1], [-4.31, 6.96, 23.59], [1.46, 1.64, 24.74], [2.85, 2.57, 25.28], [5.18, 5.51, 24.78], [2.3, 4.08, 25.96], [-4.62, 8.6, 26.68], [8.02, 6.62, 25.54], [5.67, 8.84, 6.81], [1.74, 6.78, 6.68], [-2.2, 4.45, 6.98], [0.62, 3.23, 7.55], [-2.74, 5.93, 7.76], [4.26, 7.01, 8.02], [-1.35, 1.82, 9.01], [0.0, 2.98, 9.17], [2.1, 5.57, 9.33], [-0.66, 4.43, 9.95], [4.12, 9.27, 10.18], [5.59, 6.99, 10.45], [-2.79, 4.14, 11.72], [-1.3, 1.88, 11.96], [-2.1, 6.72, 12.21], [0.69, 5.65, 12.69], [0.0, 1.25, 13.0], [4.09, 9.34, 13.23], [-1.3, 4.08, 14.04], [0.0, 5.27, 14.27], [-0.69, 0.87, 14.59], [-0.69, 6.7, 15.06], [1.3, 4.64, 15.31], [-2.79, 2.38, 15.55], [-2.79, 6.4, 16.83], [-1.3, 4.14, 17.07], [0.69, 2.08, 17.32], [6.28, 7.91, 17.8], [0.0, 3.51, 18.11], [1.3, 4.7, 18.34], [-1.3, 6.34, 19.15], [5.59, 7.53, 19.38], [-0.69, 3.13, 19.7], [4.9, 8.96, 20.17], [1.3, 6.9, 20.42], [-2.79, 4.64, 20.66], [0.06, 1.78, 21.97], [-1.34, 6.32, 22.23], [0.8, 4.3, 22.4], [-2.04, 3.2, 22.89], [0.05, 5.72, 23.16], [6.94, 6.9, 23.17], [4.25, 8.56, 24.22], [-2.79, 2.81, 24.47], [-0.45, 5.36, 24.79], [-3.41, 4.28, 25.22], [-1.63, 2.05, 25.53], [2.86, 6.68, 25.48], [-2.27, 3.43, 50.97], [1.81, 2.45, 50.83], [4.27, 8.38, 50.09], [-4.8, 4.51, 49.67], [-0.68, 1.45, 49.37], [-1.23, 4.6, 48.62], [-7.2, 6.07, 48.55], [5.28, 6.66, 48.26], [3.58, 10.14, 46.94], [-0.84, 2.58, 46.62], [-6.74, 8.06, 46.58], [1.14, 4.63, 45.84], [5.07, 8.07, 45.43], [-3.81, 4.62, 44.66], [7.06, 6.03, 44.57], [-5.74, 6.7, 44.28], [1.08, 3.24, 43.02], [5.04, 9.47, 42.73], [-0.84, 1.18, 42.64], [-1.35, 4.63, 41.87], [-5.8, 8.07, 41.46], [2.08, 4.62, 40.69], [4.57, 6.03, 40.6], [0.15, 13.6, 40.31], [-1.41, 3.24, 39.05], [2.55, 2.57, 38.75], [5.05, 8.08, 38.67], [-3.84, 4.63, 37.89], [0.09, 1.17, 37.49], [-0.42, 4.62, 36.72], [-6.3, 6.03, 36.63], [6.04, 6.7, 36.34], [4.48, 10.15, 35.08], [0.06, 2.57, 34.78], [-5.83, 8.08, 34.7], [2.05, 4.63, 33.92], [5.96, 8.14, 33.52], [-3.03, 4.68, 32.75], [-0.49, 12.9, 32.81], [3.55, 6.69, 32.41], [1.96, 3.18, 30.99], [-2.52, 2.63, 30.8], [-0.12, 1.22, 30.97], [-0.49, 4.77, 30.08], [3.44, 7.97, 29.74], [-5.59, 5.18, 29.48], [5.24, 5.96, 28.42], [-7.47, 7.0, 28.63], [-2.27, 10.33, 50.97], [1.81, 9.35, 50.83], [-4.12, 8.38, 50.09], [3.59, 4.51, 49.67], [-0.68, 8.35, 49.37], [-1.23, 11.5, 48.62], [1.18, 6.07, 48.55], [-3.1, 6.66, 48.26], [3.58, 3.23, 46.94], [-0.84, 9.49, 46.62], [1.64, 8.06, 46.58], [1.14, 11.53, 45.84], [-3.31, 8.07, 45.43], [4.57, 4.62, 44.66], [-1.32, 6.03, 44.57], [2.64, 6.7, 44.28], [1.08, 10.15, 43.02], [-3.34, 9.47, 42.73], [-0.84, 8.08, 42.64], [-1.35, 11.53, 41.87], [2.58, 8.07, 41.46], [2.08, 11.53, 40.69], [-3.81, 6.03, 40.6], [0.15, 6.7, 40.31], [-1.41, 10.15, 39.05], [2.55, 9.47, 38.75], [-3.34, 8.08, 38.67], [4.54, 4.63, 37.89], [0.09, 8.07, 37.49], [-0.42, 11.53, 36.72], [2.08, 6.03, 36.63], [-2.34, 6.7, 36.34], [-3.9, 10.15, 35.08], [0.06, 9.47, 34.78], [2.55, 8.08, 34.7], [2.05, 11.53, 33.92], [-2.48, 8.1, 33.46], [5.43, 4.55, 32.73], [-0.46, 6.01, 32.77], [-4.91, 6.76, 32.35], [1.77, 10.13, 31.08], [-2.51, 9.52, 30.71], [-0.12, 8.03, 30.82], [-0.65, 11.79, 30.07], [-4.75, 8.35, 28.81], [2.75, 4.93, 29.03], [-3.05, 5.91, 28.88], [0.85, 6.92, 28.42]], "largest_force_eV_per_A": 0.057}, "notes_on_the_results": {"warnings": ["In the slab of AgYTe₂, the elements' potentials have shifted from the bulk's by amounts that differ by 0.25 eV, and their mean places its edges.", "The joined cell has rearranged, moving an atom of O in BaMoO₄ by 1.3 Å, and another search could end elsewhere."]}, "run_times": ["structure search with the learned potential PET-MAD and D3 (240 atoms): 633 s on 16 vCPUs (AMD EPYC).", "r²SCAN+rVV10 potentials and edges of a bulk crystal in our DFT code, 2 runs (8 to 12 atoms): 6 s each on 16 vCPUs (AMD EPYC).", "HSE06 band edges of a bulk crystal in our DFT code, 2 runs (8 to 12 atoms): 9 to 19 s each on 16 vCPUs (AMD EPYC).", "r²SCAN+rVV10 relaxation of a slab in our DFT code, 3 runs (96 to 240 atoms): 177 to 1,080 s each on 16 vCPUs (AMD EPYC).", "r²SCAN+rVV10 single point of a slab in our DFT code, 3 runs (96 to 240 atoms): 56 to 510 s each on 16 vCPUs (AMD EPYC)."]}